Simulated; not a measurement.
{"formula": "Fr2RhO3", "space_group": "Cmcm", "property": "magnetic ordering temperature, exchange couplings and magnons", "method": {"name": "r²SCAN+rVV10 fit to collinear orders' energies, with a classical Monte Carlo", "program": "The DFT code and UppASD 6.0.2", "known_error": "On insulators in our tests, it came within a quarter of the measured ordering temperature for 8 of 17, and was mostly too high."}, "notes": ["These values belong to the calculated collinear order, which may well not be the real one, and another order would have others.", "The couplings are from the energies of collinear orders, with the relaxed crystal held. 15 runs were made, in cells of up to 48 atoms. The k-meshes have 16 to 36 points.", "The model leaves out anisotropy, which can hold a collinear order against a small gain.", "The Curie–Weiss temperature is much rougher than an ordering temperature, and can have the wrong sign where couplings compete.", "A coupling's neighbours are the number of such pairs that an atom of its first site has, on average.", "With the same couplings, quantum spins S would have mean-field and Curie–Weiss temperatures (S + 1)/S times as large as these classical ones.", "The values leave out spin–orbit coupling.", "The remaining notes are on the crystal's structure and ground state.", "Nearly all the compounds of Fr from which the hull is built are copies of like elements' compounds, so a missing competing phase is likelier than usual.", "Without a U, the gap in r²SCAN+rVV10 of a compound with moments on an open d shell can be several times too narrow.", "The magnetic orders were compared without spin–orbit coupling, which is strong on Rh, and can change which is lowest.", "r²SCAN+rVV10 can choose the wrong magnetic order, or give one to a crystal that really has none."], "caution": "Some of these results are doubtful; see the notes after them.", "structure": {"cell": {"a": 6.753, "b": 12.026, "c": 8.282}, "sites": [["Fr", "4a", 0, 0, 0], ["Fr", "4c", 0, 0.3284, 0.25], ["Rh", "4c", 0, 0.6672, 0.25], ["O", "4c", 0, 0.8176, 0.25], ["O", "8g", 0.2366, 0.6059, 0.25]], "relaxed_in": "r²SCAN+rVV10", "starting_structure": "a guess, made by putting other elements into another crystal's structure, with its cell estimated from like compounds, by learned potentials and a fit to DFT's volumes"}, "values": {"neel_temperature_K": null, "mean_field_temperature_K": null, "curie_weiss_temperature_K": -5.2, "model_keeps_the_order": false, "magnon_bandwidth_meV": null, "mean_spins_with_what_they_induce_μB": {"Rh": 1.0}, "chief_couplings": [{"pair": "Rh–Rh", "distance_Å": 5.7, "neighbours": 4, "spins": "opposed", "J_meV": -0.01}, {"pair": "Rh–Rh", "distance_Å": 5.77, "neighbours": 2, "spins": "opposed", "J_meV": 0.0}, {"pair": "Rh–Rh", "distance_Å": 6.75, "neighbours": 2, "spins": "parallel", "J_meV": 0.0}, {"pair": "Rh–Rh", "distance_Å": 6.9, "neighbours": 4, "spins": "parallel", "J_meV": -0.01}, {"pair": "Rh–Rh", "distance_Å": 8.28, "neighbours": 2, "spins": "parallel", "J_meV": -0.03}, {"pair": "Rh–Rh", "distance_Å": 8.88, "neighbours": 4, "spins": "opposed", "J_meV": -0.3}, {"pair": "Rh–Rh", "distance_Å": 9.01, "neighbours": 2, "spins": "opposed", "J_meV": -0.01}]}, "ground_state": {"method": "r²SCAN+rVV10", "program": "dft", "energy_above_hull_meV_per_atom": 70, "magnetic_order": "antiferromagnetic", "kind_of_order_is_decided_in_this_method": false}, "notes_on_the_results": {"notes": ["They are fitted to E = −Σ J e·e over pairs of unit vectors, so a positive J favours parallel spins. There are 7 couplings, out to 9.0 Å, which take in those of longer bonds. The fit misses the energies by 0.00 meV per spin, where those energies span 1.3 meV per spin.", "All of one atom's couplings add up to: Rh +1.17 meV. In such a sum each counts as positive where it favours this order. In the model, parallel spins lie 1.3 meV per spin above this order, with the structure held.", "Cooled in UppASD, the model ends in a spiral or canted state, 0.01 meV per spin below this order. That gain is 1.5% of the cooled state's energy. In that state the Rh–Rh pairs at 5.70 Å that are opposed in this order have a mean cosine of 0.00, and the Rh–Rh pairs at 6.90 Å that are parallel in this order have a mean cosine of 0.00.", "In a classical Monte Carlo (UppASD) the cooled state orders at 2.7 K, against 4.6 K in mean field. Since that state isn't the collinear order that was calculated, neither of its temperatures is given as a value. The order's stiffness depends on distant couplings, which stand in for all longer ones, so the Monte Carlo's figure is rough.", "The remaining notes are on the crystal's structure and ground state.", "The crystal's relaxation began in space group P6_3/mmc with 12 atoms in the primitive cell, and didn't keep that symmetry.", "Against the structure on which the magnetic orders were first compared, the lowest one's relaxation strains the crystal by up to 1.8% and shifts atoms by up to 0.19 Å."]}, "run_times": {"this_property": ["r²SCAN+rVV10 single point, 15 runs (spin-polarised): from 25 s (24 atoms, 36 k-points) to 2.2 min (48 atoms, 16 k-points) on 16 vCPUs, summing to 19 min.", "UppASD, classical Heisenberg Monte Carlo temperature scan with the model's ground state (4 spins and 40 couplings per cell, supercells of some thousands of spins): 53 s on 16 vCPUs (AMD EPYC).", "Together these used 5.3 vCPU-hours."]}}